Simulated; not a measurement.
{"material": "P-4m2 InGaSb₂(100) [zincblende (110)] on I4mm BaSrTi₂O₆(100) [perovskite (110)]", "family": "junctions of semiconductors and insulators", "design": {"substrate": "BaSrTi2O6", "film": "InGaSb2", "fit": 1}, "method": "One abrupt interface between two stoichiometric slabs in vacuum, at 0 K, with the film strained to the substrate. Indices are on the axes of each space group's standard setting. Each crystal was relaxed beforehand in r²SCAN+rVV10 in VASP. The learned potential PET-MAD ranked its faces and endings, and with D3 chose the arrangement, and but for magnetic metals and some other magnets set the film's thinning and inner displacements and each slab's far face, which DFT holds as they are. r²SCAN+rVV10 in our DFT code (PAW, 480 eV, dipole correction) relaxed up to 6 Å on each side of the interface, and the same atoms of each slab alone, for up to three pairs of endings. The values are those of the pair with the highest work of separation less the cost of its two cuts, which is the potential's less what the bare slabs gain in DFT. Band edges are those of the unstrained bulk crystals in HSE06, plus any spin–orbit shift from r²SCAN in VASP, lined up by the atoms' potentials in each slab's middle, and followed to the interface along any field there.", "check_against_measurements": {"summary": "The valence offsets were compared with published measurements on 103 pairs, whatever face was measured, and the conduction offsets on 40, many of them derived from measured gaps. They were 0.91 and 0.93 eV off (root mean square). Half of the valence offsets were within 0.38 eV, but 19 missed by over 1 eV, and the worst by 3.9 eV. Sorted afterwards, those with a face that is said to be made neutral by a partly filled plane, or with a warning of a field, did no better than predicting no change, and those with a gap of over 6 eV were about 1.2 eV off. The work and the dipole are unchecked. About a fifth of the library was added after this comparison: most of its magnets, ordered alloys and semimetals, every crystal of over 24 atoms, and those with Pr, Nd or a noble gas.", "properties": {"valence offset": {"bar": "missed, with a mean error in a change of 0.92 eV, against a bar of 0.35 and 1.76 for predicting no change", "least_change_taken_as_resolved": "0.95 eV"}, "conduction offset": {"bar": "missed, with a mean error in a change of 0.70 eV, against a bar of 0.35 and 1.42 for predicting no change", "least_change_taken_as_resolved": "0.95 eV"}}}, "known_limit": "Our DFT code often warns that a k-mesh, which is shifted off Γ, lacks the crystal's symmetry. For 107 bulk crystals with that warning, the HSE06 gaps were within 0.1 eV of VASP's. Its effect on the slabs is untested.", "warnings": ["Under this face, InGaSb₂'s ordered cell has planes with unlike shares of In and Ga, where a random alloy's are alike. So its bare levels and the values belong to this ordering and ending, and needn't be the alloy's.", "BaSrTi₂O₆ is a small ordered cell, which stands for a crystal whose mixed atoms are usually disordered. Its gap and band edges may differ from a random one's by a few tenths of an eV.", "InGaSb₂ is a small ordered cell, which stands for a crystal whose mixed atoms are usually disordered. Its gap and band edges may differ from a random one's by a few tenths of an eV.", "Nothing tests how far the two crystals would react in time, or whether this interface could be grown. Other faces, endings or oxygen contents can give very different values."], "caution": "Some of these results are doubtful; see the notes after them.", "substrate": {"formula": "BaSrTi2O6", "space_group": "I4mm", "lattice_lengths_A": [5.577, 5.577, 7.928], "face": "(100)", "cells_in_the_ending": 1, "outer_planes_before_relaxing": "O₂, BaSrTi₂O₂ at 1.4 Å, O₄ at 2.8 Å (the cut goes through a plane of O₄, and leaves it partly filled, with O₂)", "on_the_relaxed_bare_face": "each element's outermost atom lies at a depth of 0.0 Å for O, 0.9 Å for Ba, 1.1 Å for Sr and 1.2 Å for Ti", "hse06_gap_eV": 3.31, "r2scan_rvv10_gap_without_spin_orbit_coupling_eV": 2.23, "spin_orbit_coupling_included": true, "bare_ionisation_energy_eV": 7.02, "bare_electron_affinity_eV": 3.72}, "film": {"formula": "InGaSb2", "space_group": "P-4m2", "lattice_lengths_A": [4.445, 4.445, 6.388], "face": "(100)", "cells_in_the_ending": 1, "outer_planes_before_relaxing": "GaSb, InSb at 2.2 Å", "on_the_relaxed_bare_face": "each element's outermost atom lies at a depth of 0.0 Å for Sb, 0.9 Å for Ga and 2.4 Å for In", "note": "The lattice lengths are the unstrained crystal's, and the bare levels the strained film's.", "hse06_gap_eV": 0.11, "r2scan_rvv10_gap_without_spin_orbit_coupling_eV": 0.06, "spin_orbit_coupling_included": true, "bare_ionisation_energy_eV": 4.63, "bare_electron_affinity_eV": 4.52}, "fit": "3 cells of InGaSb₂(100) on 2 of BaSrTi₂O₆(100), with [011] along [001], in 88.4 Å² and 200 atoms; the film is strained by +2.7% and +1.1% in the plane and −1.0% along its normal", "values": {"valence_offset_eV": 3.27, "conduction_offset_eV": 0.08, "work_of_separation_J_per_m2": 0.71, "shortest_distance_across_A": 1.9, "interface_dipole_eV": 0.88, "alignment": "between types I and II, as the two conduction edges are nearly level"}, "standard_errors": {"valence_offset_eV": 0.2, "conduction_offset_eV": 0.2, "interface_dipole_eV": 0.2}, "definitions": {"valence_offset_eV": "The film's valence edge less the substrate's.", "conduction_offset_eV": "The film's conduction edge less the substrate's.", "work_of_separation_J_per_m2": "The energy to part the interface into two relaxed slabs, with the film still strained.", "shortest_distance_across_A": "The shortest distance between an atom of the substrate and one of the film.", "interface_dipole_eV": "How far joining raises the film's levels against the substrate's, from where a common vacuum level puts them.", "standard_errors": "Rough allowances for tied endings, a field in a slab, charge in r²SCAN's bands or a semimetal's gap on the k-mesh. They aren't statistical, and leave out the method's own error."}, "search": ["the learned potential PET-MAD, with D3's dispersion, relaxed 64 placings of 2 pairs of endings, and has a work of separation of 0.77 J/m² for this one", "BaSrTi₂O₆ ends, before relaxing and in one cell of its face, in O₂, BaSrTi₂O₂ at 1.4 Å, O₄ at 2.8 Å (the cut goes through a plane of O₄, and leaves it partly filled, with O₂)", "InGaSb₂ ends, before relaxing and in one cell of its face, in GaSb, InSb at 2.2 Å", "BaSrTi₂O₆'s indices are on its ordered cell's axes, and its (100) is the (110) face of its parent perovskite", "InGaSb₂'s indices are on its ordered cell's axes, and its (100) is the (110) face of its parent zincblende"], "other_endings": ["in the same DFT with InGaSb₂ ending in InSb, GaSb at 2.2 Å, which ranks 0.05 J/m² behind: valence offset +3.35 eV, conduction offset +0.16 eV, dipole +0.83 eV and work of separation 0.66 J/m², with a bare ionisation energy of 4.50 eV for InGaSb₂ and In–O nearest across (its joined cell's furthest atom, of In, moved 0.67 Å; less sure, for charge in r²SCAN's own bands)"], "bonding": "shortest distance across 1.90 Å (Ga–O, the film's atom first); contacts within 1.17 times their covalent radii and 0.7 Å of both atoms' shortest: Ga–O 3.4 per nm² at 1.90–1.92 Å, Sb–Ti 2.3 per nm² at 2.97–3.21 Å, Sb–Ba 2.3 per nm² at 3.31–3.64 Å, Sb–Sr 1.1 per nm² at 3.54 Å", "structure": {"cell_A": [[0.0, 7.928, 0.0], [-11.154, 0.0, 0.0], [0.0, 0.0, 53.76]], "symbols": "O O Ba Sr Ti Ti O O O O O O Ba Sr Ti Ti O O O O O O Ba Sr Ti Ti O O O O O O Ba Sr Ti Ti O O O O O O Ba Sr Ti Ti O O O O O O Ba Sr Ti Ti O O O O O O Ba Sr Ti Ti O O O O O O Ba Sr Ti Ti O O O O O O Ba Sr Ti Ti O O O O O O Ba Sr Ti Ti O O O O O O Ba Sr Ti Ti O O O O O O Ba Sr Ti Ti O O O O O O Ba Sr Ti Ti O O O O O O Ba Sr Ti Ti O O O O In Sb Ga Sb In Sb Ga Sb In Sb Ga Sb In Sb Ga Sb In Sb Ga Sb In Sb Ga Sb In Sb Ga Sb In Sb Ga Sb In Sb Ga Sb In Sb Ga Sb In Sb Ga Sb In Sb Ga Sb In Sb Ga Sb In Sb Ga Sb In Sb Ga Sb", "substrate_atoms": 140, "positions_from_the_learned_potential_A": [[-4.37, 2.05, 6.53], [-1.24, 5.78, 6.53], [-5.58, 7.88, 7.45], [-5.61, 3.92, 7.7], [-2.54, 5.9, 7.7], [-3.07, 1.96, 7.69], [-2.81, 7.87, 7.57], [-2.77, 3.89, 7.69], [-1.52, 5.95, 9.18], [-4.36, 5.86, 8.88], [-4.08, 1.87, 9.18], [-1.24, 1.91, 8.9], [-2.8, 3.93, 10.46], [-2.78, 7.92, 10.45], [-5.64, 1.98, 10.41], [-5.52, 5.98, 10.41], [-5.59, 3.87, 10.41], [-5.56, 7.84, 10.42], [-4.18, 1.91, 11.82], [-1.4, 1.91, 11.82], [-1.39, 5.87, 11.82], [-4.19, 5.87, 11.82], [-5.58, 7.89, 13.22], [-5.58, 3.95, 13.22], [-2.79, 5.95, 13.22], [-2.79, 1.98, 13.22], [-2.79, 7.84, 13.22], [-2.79, 3.88, 13.22], [-1.39, 5.87, 14.61], [-4.19, 5.87, 14.61], [-4.18, 1.91, 14.61], [-1.4, 1.91, 14.61], [-2.79, 3.93, 16.0], [-2.79, 7.92, 16.0], [-5.58, 1.98, 16.0], [-5.58, 5.95, 16.0], [-5.58, 3.88, 16.0], [-5.58, 7.84, 16.0], [-4.18, 1.91, 17.39], [-1.4, 1.91, 17.39], [-1.39, 5.87, 17.4], [-4.19, 5.87, 17.4], [-5.58, 7.89, 18.79], [-5.58, 3.95, 18.79], [-2.79, 5.95, 18.79], [-2.79, 1.98, 18.79], [-2.79, 7.84, 18.79], [-2.79, 3.88, 18.79], [-1.42, 5.9, 20.22], [-4.2, 5.88, 20.18], [-4.14, 1.89, 20.28], [-1.36, 1.91, 20.16], [-2.79, 3.94, 21.54], [-2.78, 7.87, 21.54], [-5.53, 1.96, 21.59], [-5.66, 5.98, 21.61], [-5.56, 3.87, 21.61], [-5.57, 7.87, 21.66], [-4.27, 2.0, 23.18], [-1.49, 1.91, 22.85], [-1.3, 5.95, 23.1], [-4.13, 5.96, 22.94], [-5.61, 7.92, 24.64], [-5.59, 3.97, 24.26], [-2.92, 5.87, 24.25], [-2.64, 1.92, 24.29], [-2.77, 0.06, 24.4], [-2.74, 4.03, 24.3], [-4.06, 5.94, 25.71], [-1.11, 2.21, 25.47], [-9.95, 2.05, 6.53], [-6.82, 5.78, 6.53], [-0.0, 7.88, 7.45], [-0.03, 3.92, 7.7], [-8.11, 5.9, 7.7], [-8.64, 1.96, 7.69], [-8.38, 7.87, 7.57], [-8.35, 3.89, 7.69], [-7.09, 5.95, 9.18], [-9.94, 5.86, 8.88], [-9.66, 1.87, 9.18], [-6.81, 1.91, 8.9], [-8.38, 3.93, 10.46], [-8.36, 7.92, 10.45], [-0.06, 1.98, 10.41], [-11.1, 5.98, 10.41], [-0.01, 3.87, 10.41], [-11.14, 7.84, 10.42], [-9.76, 1.91, 11.82], [-6.97, 1.91, 11.82], [-6.97, 5.87, 11.82], [-9.76, 5.87, 11.82], [0.0, 7.89, 13.22], [0.0, 3.95, 13.22], [-8.37, 5.95, 13.22], [-8.37, 1.98, 13.22], [-8.37, 7.84, 13.22], [-8.37, 3.88, 13.22], [-6.97, 5.87, 14.61], [-9.76, 5.87, 14.61], [-9.76, 1.91, 14.61], [-6.97, 1.91, 14.61], [-8.37, 3.93, 16.0], [-8.37, 7.92, 16.0], [0.0, 1.98, 16.0], [0.0, 5.95, 16.0], [0.0, 3.88, 16.0], [0.0, 7.84, 16.0], [-9.76, 1.91, 17.39], [-6.97, 1.91, 17.39], [-6.97, 5.87, 17.4], [-9.76, 5.87, 17.4], [0.0, 7.89, 18.79], [0.0, 3.95, 18.79], [-8.37, 5.95, 18.79], [-8.37, 1.98, 18.79], [-8.37, 7.84, 18.79], [-8.37, 3.88, 18.79], [-7.0, 5.9, 20.24], [-9.79, 5.86, 20.14], [-9.72, 1.91, 20.24], [-6.95, 1.91, 20.24], [-8.35, 3.92, 21.57], [-8.38, 7.86, 21.62], [-11.15, 1.96, 21.53], [-11.13, 5.95, 21.57], [-0.02, 3.87, 21.56], [-11.13, 7.86, 21.59], [-9.86, 1.92, 23.12], [-6.94, 1.89, 23.09], [-6.81, 5.82, 23.07], [-9.7, 5.81, 22.8], [-0.02, 7.89, 24.43], [-0.02, 3.95, 24.18], [-8.63, 5.86, 24.44], [-8.31, 1.96, 24.29], [-8.44, 7.72, 24.2], [-8.35, 3.82, 24.36], [-10.06, 5.74, 25.4], [-7.7, 1.56, 25.98], [-1.18, 6.39, 46.49], [-0.15, 3.9, 47.23], [-0.89, 2.83, 44.89], [-11.04, 0.31, 44.84], [-0.92, 6.75, 42.64], [-0.04, 4.05, 42.64], [-0.92, 2.8, 40.44], [-11.07, 0.27, 40.44], [-0.92, 6.75, 38.24], [-0.04, 4.05, 38.24], [-0.92, 2.8, 36.04], [-11.07, 0.27, 36.04], [-0.92, 6.75, 33.84], [-0.04, 4.05, 33.84], [-0.88, 2.83, 31.58], [-11.05, 0.29, 31.7], [-0.9, 6.56, 29.65], [-0.07, 3.91, 29.26], [-1.31, 2.26, 27.34], [-10.86, 0.21, 27.76], [-4.9, 1.11, 46.49], [-3.87, 6.54, 47.23], [-4.61, 5.47, 44.89], [-3.6, 2.95, 44.84], [-4.64, 1.47, 42.64], [-3.76, 6.69, 42.64], [-4.64, 5.44, 40.44], [-3.63, 2.91, 40.44], [-4.64, 1.47, 38.24], [-3.76, 6.69, 38.24], [-4.64, 5.44, 36.04], [-3.63, 2.91, 36.04], [-4.64, 1.47, 33.84], [-3.76, 6.69, 33.84], [-4.66, 5.41, 31.64], [-3.6, 2.9, 31.64], [-4.65, 1.41, 29.5], [-3.71, 6.66, 29.5], [-4.61, 5.28, 27.39], [-3.96, 2.63, 27.1], [-8.62, 3.75, 46.49], [-7.59, 1.25, 47.23], [-8.33, 0.19, 44.89], [-7.32, 5.59, 44.84], [-8.36, 4.11, 42.64], [-7.48, 1.41, 42.64], [-8.36, 0.16, 40.44], [-7.35, 5.56, 40.44], [-8.36, 4.11, 38.24], [-7.48, 1.41, 38.24], [-8.36, 0.16, 36.04], [-7.35, 5.56, 36.04], [-8.36, 4.11, 33.84], [-7.48, 1.41, 33.84], [-8.36, 0.17, 31.66], [-7.39, 5.56, 31.6], [-8.38, 4.29, 29.24], [-7.44, 1.6, 29.62], [-8.18, 0.42, 27.42], [-7.26, 5.77, 27.08]], "relaxed_positions_A": [[-4.37, 2.05, 6.53], [-1.24, 5.78, 6.53], [-5.58, 7.88, 7.45], [-5.61, 3.92, 7.7], [-2.54, 5.9, 7.7], [-3.07, 1.96, 7.69], [-2.81, 7.87, 7.57], [-2.77, 3.89, 7.69], [-1.52, 5.95, 9.18], [-4.36, 5.86, 8.88], [-4.08, 1.87, 9.18], [-1.24, 1.91, 8.9], [-2.8, 3.93, 10.46], [-2.78, 7.92, 10.45], [-5.64, 1.98, 10.41], [-5.52, 5.98, 10.41], [-5.59, 3.87, 10.41], [-5.56, 7.84, 10.42], [-4.18, 1.91, 11.82], [-1.4, 1.91, 11.82], [-1.39, 5.87, 11.82], [-4.19, 5.87, 11.82], [-5.58, 7.89, 13.22], [-5.58, 3.95, 13.22], [-2.79, 5.95, 13.22], [-2.79, 1.98, 13.22], [-2.79, 7.84, 13.22], [-2.79, 3.88, 13.22], [-1.39, 5.87, 14.61], [-4.19, 5.87, 14.61], [-4.18, 1.91, 14.61], [-1.4, 1.91, 14.61], [-2.79, 3.93, 16.0], [-2.79, 7.92, 16.0], [-5.58, 1.98, 16.0], [-5.58, 5.95, 16.0], [-5.58, 3.88, 16.0], [-5.58, 7.84, 16.0], [-4.18, 1.91, 17.39], [-1.4, 1.91, 17.39], [-1.39, 5.87, 17.4], [-4.19, 5.87, 17.4], [-5.58, 7.89, 18.79], [-5.58, 3.95, 18.79], [-2.79, 5.95, 18.79], [-2.79, 1.98, 18.79], [-2.79, 7.84, 18.79], [-2.79, 3.88, 18.79], [-1.42, 5.89, 20.21], [-4.2, 5.88, 20.17], [-4.14, 1.89, 20.27], [-1.37, 1.91, 20.15], [-2.79, 3.95, 21.54], [-2.79, 7.88, 21.55], [-5.53, 1.97, 21.59], [-5.66, 5.98, 21.61], [-5.57, 3.87, 21.6], [-5.58, 7.87, 21.64], [-4.27, 2.0, 23.16], [-1.49, 1.9, 22.84], [-1.3, 5.94, 23.08], [-4.13, 5.96, 22.92], [-5.61, 7.91, 24.64], [-5.59, 3.96, 24.28], [-2.93, 5.88, 24.26], [-2.63, 1.93, 24.29], [-2.77, 0.04, 24.38], [-2.74, 4.02, 24.28], [-4.08, 5.91, 25.69], [-1.15, 2.21, 25.46], [-9.95, 2.05, 6.53], [-6.82, 5.78, 6.53], [-0.0, 7.88, 7.45], [-0.03, 3.92, 7.7], [-8.11, 5.9, 7.7], [-8.64, 1.96, 7.69], [-8.38, 7.87, 7.57], [-8.35, 3.89, 7.69], [-7.09, 5.95, 9.18], [-9.94, 5.86, 8.88], [-9.66, 1.87, 9.18], [-6.81, 1.91, 8.9], [-8.38, 3.93, 10.46], [-8.36, 7.92, 10.45], [-0.06, 1.98, 10.41], [-11.1, 5.98, 10.41], [-0.01, 3.87, 10.41], [-11.14, 7.84, 10.42], [-9.76, 1.91, 11.82], [-6.97, 1.91, 11.82], [-6.97, 5.87, 11.82], [-9.76, 5.87, 11.82], [0.0, 7.89, 13.22], [0.0, 3.95, 13.22], [-8.37, 5.95, 13.22], [-8.37, 1.98, 13.22], [-8.37, 7.84, 13.22], [-8.37, 3.88, 13.22], [-6.97, 5.87, 14.61], [-9.76, 5.87, 14.61], [-9.76, 1.91, 14.61], [-6.97, 1.91, 14.61], [-8.37, 3.93, 16.0], [-8.37, 7.92, 16.0], [0.0, 1.98, 16.0], [0.0, 5.95, 16.0], [0.0, 3.88, 16.0], [0.0, 7.84, 16.0], [-9.76, 1.91, 17.39], [-6.97, 1.91, 17.39], [-6.97, 5.87, 17.4], [-9.76, 5.87, 17.4], [0.0, 7.89, 18.79], [0.0, 3.95, 18.79], [-8.37, 5.95, 18.79], [-8.37, 1.98, 18.79], [-8.37, 7.84, 18.79], [-8.37, 3.88, 18.79], [-7.0, 5.9, 20.24], [-9.79, 5.85, 20.12], [-9.73, 1.9, 20.23], [-6.95, 1.91, 20.24], [-8.35, 3.91, 21.58], [-8.38, 7.86, 21.62], [-11.15, 1.97, 21.52], [-11.13, 5.96, 21.57], [-0.02, 3.86, 21.55], [-11.13, 7.86, 21.56], [-9.87, 1.92, 23.11], [-6.94, 1.89, 23.09], [-6.81, 5.82, 23.07], [-9.69, 5.82, 22.78], [-0.02, 7.89, 24.39], [-0.01, 3.95, 24.2], [-8.62, 5.87, 24.44], [-8.31, 1.94, 24.29], [-8.45, 7.74, 24.2], [-8.38, 3.81, 24.35], [-10.05, 5.74, 25.39], [-7.66, 1.57, 25.97], [-1.18, 6.39, 46.5], [-0.15, 3.89, 47.23], [-0.89, 2.83, 44.9], [-11.04, 0.31, 44.85], [-0.93, 6.75, 42.65], [-0.04, 4.05, 42.65], [-0.92, 2.8, 40.45], [-11.07, 0.27, 40.45], [-0.93, 6.75, 38.24], [-0.04, 4.05, 38.24], [-0.92, 2.8, 36.04], [-11.07, 0.27, 36.04], [-0.93, 6.75, 33.84], [-0.04, 4.05, 33.84], [-0.87, 2.81, 31.59], [-11.07, 0.28, 31.71], [-0.89, 6.58, 29.65], [-0.09, 3.93, 29.26], [-1.31, 2.27, 27.37], [-10.88, 0.19, 27.68], [-4.9, 1.11, 46.5], [-3.87, 6.54, 47.23], [-4.61, 5.47, 44.9], [-3.6, 2.95, 44.85], [-4.64, 1.47, 42.65], [-3.76, 6.69, 42.65], [-4.64, 5.44, 40.45], [-3.63, 2.91, 40.45], [-4.64, 1.47, 38.24], [-3.76, 6.69, 38.24], [-4.64, 5.44, 36.04], [-3.63, 2.91, 36.04], [-4.64, 1.47, 33.84], [-3.76, 6.69, 33.84], [-4.67, 5.41, 31.65], [-3.59, 2.9, 31.64], [-4.67, 1.4, 29.53], [-3.71, 6.66, 29.5], [-4.62, 5.29, 27.41], [-3.96, 2.64, 27.13], [-8.62, 3.75, 46.5], [-7.59, 1.25, 47.23], [-8.33, 0.19, 44.9], [-7.32, 5.59, 44.85], [-8.36, 4.11, 42.65], [-7.48, 1.41, 42.65], [-8.36, 0.15, 40.45], [-7.35, 5.56, 40.45], [-8.36, 4.11, 38.24], [-7.48, 1.41, 38.24], [-8.36, 0.15, 36.04], [-7.35, 5.56, 36.04], [-8.36, 4.11, 33.84], [-7.48, 1.41, 33.84], [-8.38, 0.16, 31.68], [-7.39, 5.56, 31.58], [-8.4, 4.28, 29.25], [-7.45, 1.61, 29.64], [-8.19, 0.45, 27.42], [-7.27, 5.79, 27.09]], "largest_force_eV_per_A": 0.033}, "notes_on_the_results": {"warnings": ["The slab of BaSrTi₂O₆ carries a field, by which its levels are put 0.13 eV lower at the interface than in its middle. The values are less sure for that.", "BaSrTi₂O₆'s bare levels, and so the dipole, are those of its partly filled plane, and may be far from a real surface's. So may the line-up, where the crystals hardly bond.", "r²SCAN inverts InGaSb₂'s bands, at least with spin–orbit coupling, so its shifts are those of its p and s levels at Γ, which were told apart once beforehand. Its edges are less sure for that.", "In r²SCAN's narrower gaps the two crystals' bands overlap, so charge that passes between them may make the offsets too small."]}, "run_times": ["structure search with the learned potential PET-MAD and D3 (200 atoms): 605 s on 16 vCPUs (AMD EPYC).", "r²SCAN+rVV10 potentials and edges of a bulk crystal in our DFT code, 2 runs (4 to 10 atoms): 4 to 10 s each on 16 vCPUs (AMD EPYC).", "HSE06 band edges of a bulk crystal in our DFT code, 2 runs (4 to 10 atoms): 6 to 11 s each on 16 vCPUs (AMD EPYC).", "r²SCAN+rVV10 relaxation of a slab in our DFT code, 5 runs (60 to 200 atoms): 102 to 963 s each on 16 vCPUs (Intel Xeon).", "r²SCAN+rVV10 single point of a slab in our DFT code, 5 runs (60 to 200 atoms): 65 to 427 s each on 16 vCPUs (AMD EPYC, Intel Xeon)."]}